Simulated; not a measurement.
{"property": "how strain changes a point defect's energies", "host": "polar Hf0.5Zr0.5O2 with its cations ordered", "formula": "HfZrO4", "defect": "Sc on a site of Hf paired with Y on a site of Hf", "symbol": "Sc_Hf–Y_Hf", "method": "Plane-wave PAW DFT, in a supercell of 144 sites with one k-point away from Γ, Gaussian smearing of 0.01 eV and no symmetry, at 0 K and without vibrations, dispersion or spin–orbit coupling. Each charge starts from its own lowest site, structure and spin, which a search of many sites, rebonded shapes and random moves had found in r²SCAN and HSE06, without strain and with an older build. At the charge 0 the start is instead a lower state that another HSE06 run had found. HSE06 relaxed the atoms to 0.005 eV/Å without strain, and to 0.01 at each strain of the series. DD-r²SCAN and r²SCAN each moved the atoms again, without strain. Each method has its own lattice and elastic constants, and its cutoff's middle is 510 eV in HSE06, 570 eV in DD-r²SCAN and 570 eV in r²SCAN. DD-r²SCAN is a dielectric-dependent global hybrid on r²SCAN, whose 20.5% of exact exchange is the inverse of r²SCAN's optical permittivity. Each relaxed cell was searched for lower electronic states. A strained one starts from the unstrained structure and magnetic order, so another form may come lower under strain. Dipoles come from the stress less the perfect supercell's, averaged over the defect's own symmetry. Charged formation energies have Kumagai and Oba's correction, with r²SCAN's static permittivity and its slope in the strain. Their dipoles take the band edge's own slope, in place of the program's estimated offset.", "known_error": "Against measurements, and as a share of their mean size, HSE06 missed the volumes of 12 dopants in Si, Ge, GaAs and diamond by 20% on average, the pressure shifts of 16 levels in Si, Ge, GaAs and InP by 19%, and the traceless dipoles of 6 defects in Si and diamond by 26%, with every clear sign right. Most of those levels' shifts are largely the band's own. No other host was checked, and so no oxide or nitride.", "definitions": "Strain and stress are positive in tension. The conventional cell's a lies along x and its b in the plane of x and y, and tensors are listed as xx, yy, zz, yz, xz and xy. The elastic dipole is minus the formation energy's slope in the strain, with the atoms' chemical potentials fixed. The relaxation volume is that energy's slope in the pressure, where 1 Å³ is 6.24 meV/GPa. It's the crystal's change of volume at a fixed number of sites. An atom's listed neighbours are only its nearest, and may leave out bonds that are over about a tenth longer. A charged defect's values depend on where its electrons go, and have the Fermi level tied to the valence band's top unless they name the conduction band. Where a strain splits either edge, dipoles and slopes take its mean, while the series takes the highest valence state and the lowest conduction one. Under biaxial strain the crystal is a film on the named plane with a free face, and under uniaxial stress a bar along the named direction with free sides, both by linear elasticity. The values hold only for the printed form and its copies under the host's symmetry. Any form on an unlike site or along an unlike bond wasn't strained, though it can lie close in energy and have slopes of the other sign.", "notes": ["At the charge -2: In the search this pair lay above its separated parts at every Fermi level, so it isn't bound, and would last only while they can't move.", "By the search and further runs it can also take the charge +2, at which it wasn't strained."], "host_crystal": {"space_group": "Pc", "a_b_c_Å": {"HSE06": [5.256, 5.046, 5.072], "DD-r²SCAN": [5.242, 5.034, 5.059], "r²SCAN": [5.265, 5.051, 5.078]}, "β_in_HSE06_degrees": 90.2, "volume_per_atom_Å3": {"HSE06": 11.21, "DD-r²SCAN": 11.13, "r²SCAN": 11.25}, "bulk_modulus_GPa": {"HSE06": 215, "DD-r²SCAN": 227, "r²SCAN": 214}, "elastic_constants_in_HSE06_GPa": {"C11": 370, "C12": 141, "C13": 105, "C22": 415, "C23": 132, "C25": 3, "C33": 406, "C35": 3, "C44": 95, "C46": -2, "C55": 88, "C66": 130}, "band_gap_eV": {"HSE06": 5.63, "DD-r²SCAN": 6.36, "r²SCAN": 4.47}, "gap_under_pressure_meV_per_GPa": {"HSE06": 10.9, "DD-r²SCAN": 13.5, "r²SCAN": 13.0}, "dipole_to_add_per_unit_charge_for_the_conduction_band_in_HSE06_eV": [-0.3, 3.6, 4.3, 0.0, 0.6, 0.0]}, "states": [{"charge": 0, "net_spin_μB": 0, "structure_in_HSE06": {"point_group_within_0.1_Å": "1", "in_words": "One Sc has 7 O at 2.00 to 2.25 Å, and lies 0.30 Å from a site of Hf, which in the perfect crystal has 7 neighbours at a mean 2.15 Å. One Y has 6 O at 2.14 to 2.31 Å, and lies on a site of Hf, which in the perfect crystal has 7 neighbours at a mean 2.15 Å. The host's other largest moves are O by 0.89 Å and O by 0.40 Å.", "nearest_atoms_Å": ["Y -1.36 1.48 -0.04", "Sc 1.36 -1.48 0.04", "O -0.06 -2.28 1.21", "O 1.34 0.32 -0.94", "O 2.62 -2.65 1.19", "O 2.48 -2.58 -1.38", "O -2.10 -0.34 -0.88", "O -2.73 2.54 1.21", "O 1.91 -0.27 1.78", "O 2.77 0.00 -0.87", "O -0.21 -2.24 -1.37", "O -0.66 0.41 1.79", "O -0.10 2.75 -1.42", "O -2.91 2.54 -1.40", "O 0.02 2.86 1.20"]}, "Bader_charges_and_volumes_in_HSE06": "Sc +2.15 e and 8.2 Å³; Y +2.26 e and 12.0 Å³; the perfect host's Hf +2.78 e and 9.7 Å³; the perfect host's O -1.38 e and 11.9 Å³; the perfect host's Zr +2.74 e and 9.8 Å³", "elastic_dipole_eV": {"HSE06": [2.7, 15.1, 16.4, -0.2, -2.1, 2.4], "DD-r²SCAN": [3.1, 15.8, 16.8, -0.5, -2.1, 2.8], "r²SCAN": [2.8, 15.3, 16.4, -0.4, -2.1, 2.7]}, "relaxation_volume_Å3": {"HSE06": 8.1, "DD-r²SCAN": 8.2, "r²SCAN": 8.4}, "slopes_of_the_formation_energy": {"meV_per_%_of_biaxial_strain": {"(0 0 1)": {"HSE06": -84, "DD-r²SCAN": -88, "r²SCAN": -83}}, "meV_per_%_of_strain_under_uniaxial_stress": {"[1 0 0]": {"HSE06": 43, "DD-r²SCAN": 47, "r²SCAN": 47}}}}, {"charge": -2, "net_spin_μB": 0, "structure_in_HSE06": {"point_group_within_0.1_Å": "1", "in_words": "One Sc has 7 O at 2.07 to 2.31 Å, and lies on a site of Hf, which in the perfect crystal has 7 neighbours at a mean 2.15 Å. One Y has 7 O at 2.14 to 2.35 Å, and lies on a site of Hf, which in the perfect crystal has 7 neighbours at a mean 2.15 Å.", "nearest_atoms_Å": ["Sc -1.28 -1.33 -0.01", "Y 1.28 1.33 0.01", "O 0.38 -0.41 -0.84", "O -2.21 0.38 -0.75", "O -2.71 -2.33 1.26", "O -0.73 -0.28 1.81", "O -0.12 2.44 1.31", "O -0.22 -2.80 -1.30", "O -0.06 -2.71 1.27", "O 3.14 0.31 -0.80", "O 1.90 0.34 1.96", "O 2.46 2.80 -1.31", "O -2.90 -2.36 -1.30", "O -0.31 2.44 -1.31", "O 2.61 2.77 1.31"]}, "Bader_charges_and_volumes_in_HSE06": "Sc +2.18 e and 8.3 Å³; Y +2.26 e and 11.4 Å³", "elastic_dipole_eV": {"HSE06": [5.7, 15.4, 13.8, 1.6, 0.4, -0.1], "DD-r²SCAN": [6.7, 16.4, 14.7, 1.6, 0.4, -0.2], "r²SCAN": [6.2, 15.5, 14.2, 1.5, 0.3, -0.1]}, "relaxation_volume_Å3": {"HSE06": 8.3, "DD-r²SCAN": 8.7, "r²SCAN": 8.7}, "relaxation_volume_with_the_Fermi_level_at_the_conduction_band_Å3": {"HSE06": 4.8, "DD-r²SCAN": 4.4, "r²SCAN": 4.6}, "slopes_of_the_formation_energy": {"meV_per_%_of_biaxial_strain": {"(0 0 1)": {"HSE06": -130, "DD-r²SCAN": -142, "r²SCAN": -131}}, "meV_per_%_of_strain_under_uniaxial_stress": {"[1 0 0]": {"HSE06": 10, "DD-r²SCAN": 8, "r²SCAN": 9}}}}], "levels": [{"transition": "(0/-2)", "notes": ["These charges' lowest forms are different centres, on unlike sites, along unlike axes or with their parts exchanged. So this level and its shifts hold only if the defect can move from one to the other."], "above_the_valence_band_eV": {"HSE06": 1.27, "DD-r²SCAN": 1.52, "r²SCAN": 0.42}, "growth_of_its_distance_from_the_valence_band_meV_per_GPa": {"HSE06": 1, "DD-r²SCAN": 1, "r²SCAN": 1}, "growth_of_its_distance_from_the_conduction_band_meV_per_GPa": {"HSE06": 10, "DD-r²SCAN": 12, "r²SCAN": 12}}], "agreement_of_the_methods": "Each of the defect's volumes and slopes has 3 methods. Of the 8 that aren't close to zero, they agree on every sign, and their range is a median 8% of the largest size.", "series_in_HSE06": {"hydrostatic_pressure": {"volume_change_%": [-1.5, 0.0, 1.5], "pressure_GPa": [3.38, 0.0, -3.06], "band_gap_eV": [5.668, 5.627, 5.598], "charge_0": {"change_in_formation_energy_meV": [163, 0, -163], "mean_distance_from_Sc_to_its_6_nearest_O_Å": [2.103, 2.112, 2.12], "mean_distance_from_Y_to_its_6_nearest_O_Å": [2.221, 2.231, 2.242]}, "charge_-2": {"change_in_formation_energy_meV": [174, 0, -163], "mean_distance_from_Sc_to_its_7_nearest_O_Å": [2.166, 2.178, 2.191], "mean_distance_from_Y_to_its_7_nearest_O_Å": [2.258, 2.27, 2.283]}, "(0/-2)_between_different_centres_above_the_valence_band_eV": [1.272, 1.267, 1.267]}, "biaxial_strain_on_(0 0 1)": {"strain_%": [-2.0, -1.0, 0.0, 1.0, 2.0], "stress_GPa": [-10.21, -4.89, 0.0, 4.36, 8.01], "volume_change_per_unit_strain": 1.42, "band_gap_eV": [5.648, 5.638, 5.627, 5.625, 5.643], "rise_of_the_valence_top_beyond_its_mean_slope_meV": [0, -1, 0, -4, -19], "charge_0": {"change_in_formation_energy_meV": [150, 80, 0, -84, -160], "mean_distance_from_Sc_to_its_6_nearest_O_Å": [2.095, 2.104, 2.112, 2.119, 2.126], "mean_distance_from_Y_to_its_6_nearest_O_Å": [2.213, 2.222, 2.231, 2.241, 2.252]}, "charge_-2": {"change_in_formation_energy_meV": [247, 130, 0, -127, -236], "mean_distance_from_Sc_to_its_7_nearest_O_Å": [2.155, 2.166, 2.178, 2.191, 2.204], "mean_distance_from_Y_to_its_7_nearest_O_Å": [2.248, 2.259, 2.27, 2.282, 2.294]}, "(0/-2)_between_different_centres_above_the_valence_band_eV": [1.315, 1.292, 1.267, 1.245, 1.229]}, "uniaxial_stress_along_[1 0 0]": {"strain_%": [-1.0, 0.0, 1.0], "stress_GPa": [-3.24, 0.0, 2.98], "volume_change_per_unit_strain": 0.55, "band_gap_eV": [5.607, 5.627, 5.648], "charge_0": {"change_in_formation_energy_meV": [-45, 0, 43], "mean_distance_from_Sc_to_its_6_nearest_O_Å": [2.111, 2.112, 2.113], "mean_distance_from_Y_to_its_6_nearest_O_Å": [2.228, 2.231, 2.234]}, "charge_-2": {"change_in_formation_energy_meV": [-12, 0, 10], "mean_distance_from_Sc_to_its_7_nearest_O_Å": [2.173, 2.178, 2.183], "mean_distance_from_Y_to_its_7_nearest_O_Å": [2.266, 2.27, 2.275]}, "(0/-2)_between_different_centres_above_the_valence_band_eV": [1.283, 1.267, 1.25]}}, "run_times": ["HSE06 relaxation and search for lower states of the perfect supercell, in the DFT code (144 atoms): 38 s on one H100.", "HSE06 relaxation and search for lower states, in the DFT code, 2 runs (144 atoms): 39 to 51 s each on one H100.", "HSE06 relaxations and searches for lower states under strain of the perfect supercell, in the DFT code, 2 runs (144 atoms): 71 to 140 s each on one H200.", "HSE06 relaxations and searches for lower states under strain of the perfect supercell, in the DFT code (144 atoms): 72 s on one H100.", "HSE06 relaxations and searches for lower states under strain, in the DFT code, 2 runs (144 atoms): 329 to 350 s each on one H100.", "DD-r²SCAN relaxation and search for lower states of the perfect supercell, in the DFT code (144 atoms): 51 s on one H100.", "DD-r²SCAN relaxation and search for lower states, in the DFT code, 2 runs (144 atoms): 50 to 74 s each on one H100.", "r²SCAN relaxation and search for lower states of the perfect supercell, in the DFT code (144 atoms): 185 s on 8 vCPUs (AMD EPYC).", "r²SCAN relaxation and search for lower states, in the DFT code, 2 runs (144 atoms): 370 to 563 s each on 8 vCPUs (AMD EPYC 9755)."]}